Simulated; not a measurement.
{"material": "Im-3m Ta(110) on P-4m2 CdZnTe₂(100) [zincblende (110)]", "family": "metals on semiconductors and insulators", "design": {"substrate": "CdZnTe2", "film": "Ta", "fit": 1}, "method": "One abrupt interface between two stoichiometric slabs in vacuum, at 0 K, with the film strained to the substrate. Indices are on the axes of each space group's standard setting. Each crystal was relaxed beforehand in r²SCAN+rVV10 in VASP. The learned potential PET-MAD ranked its faces and endings, and with D3 chose the arrangement, and but for magnetic metals and some other magnets set the film's thinning and inner displacements and each slab's far face, which DFT holds as they are. r²SCAN+rVV10 in our DFT code (PAW, 480 eV, dipole correction) relaxed up to 6 Å on each side of the interface, and the same atoms of each slab alone, for up to three pairs of endings. The values are those of the pair with the highest work of separation less the cost of its two cuts, which is the potential's less what the bare slabs gain in DFT. Band edges are those of the unstrained bulk crystals in HSE06, plus any spin–orbit shift from r²SCAN in VASP, lined up by the atoms' potentials in each slab's middle, and followed to the interface along any field there.", "check_against_measurements": {"summary": "The barriers were compared with published measurements on 249 pairs, whatever face was measured and with a pair's two barriers related by its measured gap, and were 0.45 eV off for electrons and 0.53 for holes (root mean square), with the largest misses on wide gaps. Their differences between two substrates under one metal beat predicting none, though for electrons only narrowly without the gaps of over 5 eV, but those between two metals on one substrate didn't: they were 0.44 eV off against 0.38, though 70% of those measured at 0.2 eV or more had the right sign. The works were compared with those of 62 pairs, mostly from liquid drops on ceramics or glass and then raised by 28% (the median by which the solid metals' calculated surface energies exceed their liquids' measured surface tensions), and were 0.76 J/m² too high on average, most of all on nitrides, SiC and diamond, and their differences were worse than predicting none (1.04 against 0.54 J/m²). The dipole is unchecked. Where two metals' barriers were calculated to differ by 0.65 eV or more, the measured difference was typically a third of that, so a ranking of metals is the calculation's, and may not hold in real contacts. The 25 electron barriers that were calculated at 0.6 eV or less, with 1.5 eV or more for holes, were 0.5 eV too low on average. About a fifth of the library was added after this comparison: most of its magnets, ordered alloys and semimetals, every crystal of over 24 atoms, and those with Pr, Nd or a noble gas. Eleven electron barriers with those metals, seven of them Cr's, were then 0.77 eV off, or 0.43 without Cr on BN, which was 2.2 eV too low. Three more were stopped unfinished.", "properties": {"electron barrier": {"bar": "missed, with an error in a change of substrate of 0.63 eV, against a bar of 0.40 and 1.31 for predicting no change", "least_change_taken_as_resolved": "0.65 eV"}, "hole barrier": {"bar": "missed, with an error in a change of substrate of 0.80 eV, against a bar of 0.40 and 1.71 for predicting no change", "least_change_taken_as_resolved": "0.8 eV"}}, "failed": {"a barrier's change between two metals on one substrate": "an error of 0.44 eV, against a bar of 0.40 and 0.38 for predicting no change", "work of separation": "an error in a change of 1.04 J/m², against a bar of 0.45 and 0.54 for predicting no change"}}, "known_limit": "Against measurements of liquid metals on crystals with a gap, this method's works of separation did worse than predicting no change. They are those of ideal, clean faces, and can be many times the measured ones, above all on diamond, SiC and nitrides.", "warnings": ["Under this face, CdZnTe₂'s ordered cell has planes with unlike shares of Cd and Zn, where a random alloy's are alike. So its bare levels and the values belong to this ordering and ending, and needn't be the alloy's.", "CdZnTe₂ is a small ordered cell, which stands for a crystal whose mixed atoms are usually disordered. Its gap and band edges may differ from a random one's by a few tenths of an eV.", "Nothing tests how far the two crystals would react in time, or whether this interface could be grown. Other faces, endings or oxygen contents can give very different values."], "caution": "Some of these results are doubtful; see the notes after them.", "substrate": {"formula": "CdZnTe2", "space_group": "P-4m2", "lattice_lengths_A": [4.431, 4.431, 6.381], "face": "(100)", "cells_in_the_ending": 1, "outer_planes_before_relaxing": "ZnTe, CdTe at 2.2 Å", "on_the_relaxed_bare_face": "each element's outermost atom lies at a depth of 0.0 Å for Te, 0.8 Å for Zn and 2.3 Å for Cd", "hse06_gap_eV": 1.53, "r2scan_rvv10_gap_without_spin_orbit_coupling_eV": 1.36, "spin_orbit_coupling_included": true, "bare_ionisation_energy_eV": 5.42, "bare_electron_affinity_eV": 3.89}, "film": {"formula": "Ta", "space_group": "Im-3m", "lattice_lengths_A": [3.294, 3.294, 3.294], "face": "(110)", "cells_in_the_ending": 1, "outer_planes_before_relaxing": "Ta, Ta at 2.3 Å", "note": "The lattice lengths are the unstrained crystal's, and the bare levels the strained film's.", "bare_work_function_eV": 5.1}, "fit": "4 cells of Ta(110) on 1 of CdZnTe₂(100), with [1-10] along [010], in 28.3 Å² and 40 atoms; the film is strained by −3.1% and −4.9% in the plane and +4.2% along its normal", "values": {"electron_barrier_eV": 0.05, "hole_barrier_eV": 1.48, "work_of_separation_J_per_m2": 2.04, "shortest_distance_across_A": 2.64, "interface_dipole_eV": 1.16}, "standard_errors": {"work_of_separation_J_per_m2": 0.02, "electron_barrier_eV": 0.2, "hole_barrier_eV": 0.2, "interface_dipole_eV": 0.22, "shortest_distance_across_A": 0.06}, "definitions": {"electron_barrier_eV": "The substrate's conduction edge less the Fermi level.", "hole_barrier_eV": "The Fermi level less the substrate's valence edge.", "work_of_separation_J_per_m2": "The energy to part the interface into two relaxed slabs, with the film still strained.", "shortest_distance_across_A": "The shortest distance between an atom of the substrate and one of the film.", "interface_dipole_eV": "How far joining raises the film's levels against the substrate's, from where a common vacuum level puts them.", "standard_errors": "Rough allowances for tied endings, a field in a slab, charge in r²SCAN's bands or a semimetal's gap on the k-mesh. They aren't statistical, and leave out the method's own error."}, "search": ["the learned potential PET-MAD, with D3's dispersion, relaxed 32 placings of 2 pairs of endings, and has a work of separation of 2.02 J/m² for this one", "CdZnTe₂ ends, before relaxing and in one cell of its face, in ZnTe, CdTe at 2.2 Å", "CdZnTe₂'s indices are on its ordered cell's axes, and its (100) is the (110) face of its parent zincblende"], "other_endings": ["in the same DFT with CdZnTe₂ ending in CdTe, ZnTe at 2.2 Å, which ranks 0.05 J/m² behind: electron barrier −0.03 eV, hole barrier 1.56 eV, dipole +1.35 eV and work of separation 1.99 J/m², with a bare ionisation energy of 5.32 eV for CdZnTe₂ and Ta–Cd nearest across (its joined cell's furthest atom, of Cd, moved 0.46 Å; less sure, for charge in r²SCAN's own bands and a negative barrier)", "another pair of endings ties with the first, in this ranking or in the potential's alone, so its values could have come first"], "bonding": "shortest distance across 2.64 Å (Ta–Zn, the film's atom first); contacts within 1.17 times their covalent radii and 0.7 Å of both atoms' shortest: Ta–Zn 14.1 per nm² at 2.64–3.08 Å, Ta–Te 14.1 per nm² at 2.80–3.11 Å", "structure": {"cell_A": [[4.431, 0.0, 0.0], [0.0, 6.381, 0.0], [0.0, 0.0, 46.08]], "symbols": "Cd Te Zn Te Cd Te Zn Te Cd Te Zn Te Cd Te Zn Te Cd Te Zn Te Ta Ta Ta Ta Ta Ta Ta Ta Ta Ta Ta Ta Ta Ta Ta Ta Ta Ta Ta Ta", "substrate_atoms": 20, "positions_from_the_learned_potential_A": [[4.43, 5.92, 7.75], [2.21, 4.46, 7.03], [2.21, 3.23, 9.34], [4.43, 1.75, 9.4], [0.0, 0.0, 11.6], [2.22, 4.65, 11.6], [2.22, 3.19, 13.82], [0.0, 1.73, 13.82], [0.0, 0.0, 16.03], [2.22, 4.65, 16.03], [2.22, 3.19, 18.25], [0.0, 1.73, 18.25], [0.0, 0.0, 20.46], [2.22, 4.65, 20.46], [2.22, 3.18, 22.63], [0.0, 1.74, 22.69], [0.01, 6.33, 24.79], [2.23, 4.63, 24.87], [2.2, 3.72, 27.33], [4.43, 1.6, 27.17], [2.21, 4.93, 39.05], [2.21, 0.15, 36.73], [2.21, 4.93, 34.29], [2.21, 0.19, 31.87], [2.21, 4.98, 29.66], [4.43, 0.15, 39.05], [4.43, 1.74, 36.73], [4.43, 0.15, 34.29], [4.43, 1.76, 31.8], [4.43, 0.07, 29.49], [2.21, 1.74, 39.05], [2.21, 3.34, 36.73], [2.21, 1.74, 34.29], [2.21, 3.3, 31.83], [2.21, 1.72, 29.36], [4.43, 3.34, 39.05], [4.43, 4.93, 36.73], [4.43, 3.34, 34.29], [4.43, 4.92, 31.89], [4.43, 3.42, 29.42]], "relaxed_positions_A": [[4.43, 5.92, 7.75], [2.21, 4.46, 7.03], [2.21, 3.23, 9.34], [4.43, 1.75, 9.4], [0.0, 0.0, 11.6], [2.22, 4.65, 11.6], [2.22, 3.19, 13.82], [0.0, 1.73, 13.82], [0.0, 0.0, 16.03], [2.22, 4.65, 16.03], [2.22, 3.19, 18.25], [0.0, 1.73, 18.25], [0.0, 0.0, 20.46], [2.22, 4.65, 20.46], [2.21, 3.17, 22.65], [-0.0, 1.72, 22.68], [0.0, 6.31, 24.83], [2.22, 4.63, 24.86], [2.2, 3.71, 27.32], [4.42, 1.62, 27.16], [2.21, 4.94, 39.08], [2.21, 0.16, 36.77], [2.21, 4.94, 34.32], [2.21, 0.19, 31.91], [2.21, 4.96, 29.65], [4.43, 0.16, 39.08], [4.43, 1.75, 36.77], [4.43, 0.16, 34.32], [4.43, 1.76, 31.85], [4.43, 0.08, 29.49], [2.21, 1.75, 39.08], [2.21, 3.35, 36.77], [2.21, 1.75, 34.32], [2.21, 3.32, 31.88], [2.21, 1.73, 29.33], [4.43, 3.35, 39.08], [4.43, 4.94, 36.77], [4.43, 3.35, 34.32], [4.43, 4.94, 31.93], [4.43, 3.42, 29.43]], "largest_force_eV_per_A": 0.015}, "notes_on_the_results": {"warnings": ["The Fermi level has reached r²SCAN's own conduction band, whose carriers hold it back, so the barriers are less sure. The edges are read just behind the relaxed atoms."]}, "run_times": ["structure search with the learned potential PET-MAD and D3 (40 atoms): 105 s on 16 vCPUs (AMD EPYC).", "r²SCAN+rVV10 potentials and edges of a bulk crystal in our DFT code (4 atoms): 5 s on 16 vCPUs (AMD EPYC).", "HSE06 band edges of a bulk crystal in our DFT code (4 atoms): 8 s on 16 vCPUs (AMD EPYC).", "r²SCAN+rVV10 relaxation of a slab in our DFT code, 5 runs (20 to 40 atoms): 33 to 119 s each on 16 vCPUs (Intel Xeon).", "r²SCAN+rVV10 single point of a slab in our DFT code, 5 runs (20 to 40 atoms): 39 to 193 s each on 16 vCPUs (Intel Xeon)."]}